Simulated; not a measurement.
{"formula": "FrLiMnS2", "space_group": "I-4m2", "property": "effective masses", "method": {"name": "r²SCAN+rVV10 without spin–orbit coupling or phonons, as the bare bands' conductivity masses, averaged over each edge's carriers at 300 K", "program": "The DFT code and BoltzTraP2 26.3.1", "known_error": "We have no test on magnets, whose masses depend strongly on the functional."}, "notes": ["A carrier's mass is the harmonic mean over directions.", "The distance to the next band is the least at one k-point, among the states within 0.1 eV of the edge.", "The masses are averaged over magnetic domains.", "The moments are held in their order, which a real crystal may have lost at 300 K. Another order, even of nearly the same energy, can halve or double a heavy mass.", "The remaining notes are on the crystal's structure and ground state.", "Nearly all the compounds of Fr from which the hull is built are copies of like elements' compounds, so a missing competing phase is likelier than usual.", "Without a U, the gap in r²SCAN+rVV10 of a compound with moments on an open d shell can be several times too narrow.", "r²SCAN+rVV10 can choose the wrong magnetic order, or give one to a crystal that really has none."], "values": {"electron_mass_mₑ": 1.9, "electron_masses_by_direction_mₑ": {"in the ab plane": 1.4, "along c": 10}, "electron_density_of_states_mass_mₑ": 2.7, "effective_density_of_conduction_states_at_300_K_per_cm3": 1.1e+20, "distance_to_the_next_conduction_band_of_its_spin_eV": 0.01, "hole_mass_mₑ": 1.5, "hole_masses_by_direction_mₑ": {"in the ab plane": 1.5, "along c": 1.4}, "hole_density_of_states_mass_mₑ": 1.3, "effective_density_of_valence_states_at_300_K_per_cm3": 3.9e+19, "distance_to_the_next_valence_band_of_its_spin_eV": 0.53}, "structure": {"cell": {"a": 4.132, "c": 14.142}, "sites": [["Fr", "2a", 0, 0, 0], ["Li", "2c", 0, 0.5, 0.25], ["Mn", "2d", 0, 0.5, 0.75], ["S", "4e", 0, 0, 0.3394]], "relaxed_in": "r²SCAN+rVV10", "starting_structure": "a guess, made by putting other elements into another crystal's structure, with its cell estimated from like compounds, by learned potentials and a fit to DFT's volumes"}, "ground_state": {"method": "r²SCAN+rVV10", "program": "dft", "energy_above_hull_meV_per_atom": 0, "magnetic_order": "antiferromagnetic"}, "notes_on_the_results": {"notes": ["The magnetic cell is twice as large as the crystal's primitive cell. That folds the bands, so the next band can be the same one, brought from another wavevector."]}, "run_times": {"this_property": ["r²SCAN+rVV10 single point with band energies, 6 runs (10 atoms, 160 k-points, spin-polarised): from 24 s (bands at 42 k-points) to 2.0 min (bands at 320 k-points) on 16 vCPUs (Intel Xeon), summing to 6.4 min.", "BoltzTraP2, band interpolation and Boltzmann transport (10 atoms, 8 bands, 526 irreducible k-points): 16 s on 4 vCPUs (Intel Xeon).", "Together these used 1.7 vCPU-hours."]}}